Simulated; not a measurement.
{"formula": "Sr3Lu2O6", "space_group": "I4/mmm", "property": "infrared spectrum", "method": {"name": "r²SCAN, from the harmonic vibrations at Γ and the Born charges", "program": "dft", "known_error": "In our tests of r²SCAN on 200 measured infrared and Raman lines of 41 crystals, half of the frequencies were within 1.6% and nine in ten within 7%, soft ones worst, but no intensity was compared with a measurement."}, "notes": ["By symmetry, the optical modes are 4A1g + B1g + 5Eg, seen in Raman spectra alone; 4A2u + 5Eu, seen in infrared spectra alone; and B2u, seen in neither.", "Only a few kinds of bond are examined in naming a mode's motion, so it may also stretch others.", "The lines are at their harmonic, transverse frequencies, and a negative one is imaginary. Stability away from Γ wasn't calculated. Intensities are areas, averaged over directions and for a mole of the formula as it's written. A relative one has the largest as 100, and is null where symmetry forbids the line. Brackets give the direction of the field that is absorbed. Only the main shares of the kinetic energy are given.", "The remaining notes are on the crystal's structure and ground state.", "The gap in r²SCAN is typically 20 to 30% too narrow, by our tests."], "caution": "Some of these results are doubtful; see the notes after them.", "values": {"infrared_active_lines": 9, "strongest_line_cm-1": null, "as_calculated_for_the_unstable_structure": {"strongest_line_cm-1": 539, "its_intensity_km_per_mol": 2138, "total_intensity_km_per_mol": 7522, "highest_polar_longitudinal_frequency_cm-1": 704, "lines": [{"frequency_cm-1": -56, "symmetry": "Eu (⊥ c)", "relative_intensity": 40, "raman_active": false, "kinetic_energy": "Sr 49%, O 48%"}, {"frequency_cm-1": -19, "symmetry": "Eg", "relative_intensity": null, "raman_active": true, "kinetic_energy": "Sr 82%, O 15%"}, {"frequency_cm-1": 75, "symmetry": "Eg", "relative_intensity": null, "raman_active": true, "kinetic_energy": "Lu 74%, O 26%"}, {"frequency_cm-1": 115, "symmetry": "A1g", "relative_intensity": null, "raman_active": true, "kinetic_energy": "Lu 88%"}, {"frequency_cm-1": 119, "symmetry": "Eu (⊥ c)", "relative_intensity": 3, "raman_active": false, "kinetic_energy": "Sr 70%, O 30%"}, {"frequency_cm-1": 127, "symmetry": "A2u (∥ c)", "relative_intensity": 21, "raman_active": false, "kinetic_energy": "Sr 63%, O 20%, Lu 18%"}, {"frequency_cm-1": 140, "symmetry": "B2u", "relative_intensity": null, "raman_active": false, "kinetic_energy": "O 100%"}, {"frequency_cm-1": 153, "symmetry": "Eu (⊥ c)", "relative_intensity": 2, "raman_active": false, "kinetic_energy": "Sr 43%, O 29%, Lu 28%"}, {"frequency_cm-1": 169, "symmetry": "A2u (∥ c)", "relative_intensity": 0, "raman_active": false, "kinetic_energy": "Sr 87%"}, {"frequency_cm-1": 187, "symmetry": "A1g", "relative_intensity": null, "raman_active": true, "kinetic_energy": "Sr 96%"}, {"frequency_cm-1": 196, "symmetry": "Eg", "relative_intensity": null, "raman_active": true, "kinetic_energy": "O 79%, Sr 17%"}, {"frequency_cm-1": 230, "symmetry": "Eu (⊥ c)", "relative_intensity": 95, "raman_active": false, "kinetic_energy": "O 83%, Lu 16%"}, {"frequency_cm-1": 239, "symmetry": "Eg", "relative_intensity": null, "raman_active": true, "kinetic_energy": "O 85%"}, {"frequency_cm-1": 240, "symmetry": "B1g", "relative_intensity": null, "raman_active": true, "kinetic_energy": "O 100%"}, {"frequency_cm-1": 297, "symmetry": "A2u (∥ c)", "relative_intensity": 41, "raman_active": false, "kinetic_energy": "O 68%, Lu 22%"}, {"frequency_cm-1": 379, "symmetry": "A1g", "relative_intensity": null, "raman_active": true, "kinetic_energy": "O 95%"}, {"frequency_cm-1": 532, "symmetry": "Eg", "relative_intensity": null, "raman_active": true, "kinetic_energy": "O 96%", "motion": "stretches Lu–O"}, {"frequency_cm-1": 539, "symmetry": "Eu (⊥ c)", "relative_intensity": 100, "raman_active": false, "kinetic_energy": "O 96%", "motion": "stretches Lu–O"}, {"frequency_cm-1": 629, "symmetry": "A2u (∥ c)", "relative_intensity": 48, "raman_active": false, "kinetic_energy": "O 95%", "motion": "stretches Lu–O"}, {"frequency_cm-1": 632, "symmetry": "A1g", "relative_intensity": null, "raman_active": true, "kinetic_energy": "O 95%", "motion": "stretches Lu–O"}]}}, "structure": {"cell": {"a": 4.215, "c": 20.238}, "sites": [["Sr", "2a", 0, 0, 0], ["Sr", "4e", 0, 0, 0.1819], ["Lu", "4e", 0, 0, 0.3996], ["O", "4e", 0, 0, 0.2982], ["O", "8g", 0, 0.5, 0.0806]], "relaxed_in": "r²SCAN", "starting_structure": "a guess, made by putting other elements into a structure that a learned potential had relaxed, and scaling its cell"}, "ground_state": {"method": "r²SCAN", "program": "dft", "energy_above_hull_meV_per_atom": 125, "magnetic_order": "none"}, "notes_on_the_results": {"notes": ["The second strongest line, at 230 cm⁻¹, is 95% as strong as the strongest, so a small error could make them change places. No line or strength counts as a value, since the structure is unstable.", "The Born charges, as means over directions and each element's atoms, are 2.45 for Sr, 3.31 for Lu and −2.33 for O. A line's dipole needn't follow from the mean Born charges, since their principal values run from 2.52 to 3.71 for Lu and from −3.39 to −1.68 for O.", "An imaginary frequency means that in r²SCAN the crystal would distort along that vibration. Moving the atoms along the vibration at 56i cm⁻¹ would lower the space group to Imm2 or Fmm2, or further, depending on how its components are combined."]}, "run_times": {"this_property": ["r²SCAN DFPT Γ-point phonons, permittivity and Born charges with their ground state (11 atoms, 64 k-points, further k-points of its own for the field's response): 21 s on 16 vCPUs (AMD EPYC)."]}}